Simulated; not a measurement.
{"property": "migration barrier, by several methods", "host": "C", "host_structure": "diamond-cubic", "defect": "interstitial Pd", "charge": 0, "unpaired_electrons": 0, "definition": "The highest point of the lowest path that was found on which the guest can travel without end in at least one direction, counted from the defect's lowest form (a form is a relaxed local minimum), at a fixed charge and spin. As for diffusion in equilibrium, the path needn't pass through that form, though a guest that starts there has to get out of it first. The guest may take a host atom's site while that atom stays beside it (within 3.3 Å for the lowest form, unless the path has a lower one, and about 4.7 Å on the way, or 0.3 Å more in the larger cell). It leaves out the energy to form the defect, and any trapping at others. That path is r²SCAN's, for travel in all three dimensions. A rough first look in r²SCAN tried the charges +2, +1 and 0. This one was taken as the lowest of those over part of the gap. It needn't be the stable one at a given Fermi level.", "in_every_method": "The structures are r²SCAN's, in fixed supercells on the host's r²SCAN lattice, and the other methods' values are at those. A method shares the doubts of those that it builds on. There is no zero-point, thermal or spin–orbit term, and the two functionals have no added dispersion term. The values are for supercells with no spin polarisation, and a state with opposite moments on two parts of the defect can be lower.", "check_against_measurements": "The measured barriers were of guests and vacancies, mostly in silicon, all under 2.1 eV, and none of a halogen. RPA+ and CCSD(T) came no nearer than r²SCAN. The search can miss a lower form or path, which no later method would mend, and a measured barrier can include trapping or be along a harder direction.", "methods": [{"method": "r²SCAN", "program": "dft", "how": "Plane-wave PAW DFT, on the host's r²SCAN lattice, with the supercell fixed and all atoms free. Forms were relaxed from many starts and joined by climbing-image elastic bands, in r²SCAN at 420 eV, in 128 sites with one mean-value k-point. The search then went on from its low forms and hops in 432 sites with the Γ point. In all it took 251 relaxations and 247 bands in r²SCAN. r²SCAN's barrier is from single points on the deciding structures, at 520 eV with one mean-value k-point. Those runs were made earlier, and aren't among the times below.", "known_error": "It missed 20 measured barriers in covalent semiconductors by 0.11 eV on average (at worst 0.75 too low).", "barrier_eV": 4.06}, {"method": "HSE06", "program": "dft", "how": "r²SCAN's value, plus the change from r²SCAN to HSE06 in self-consistent single points, in 128 sites at 520 eV with one mean-value k-point.", "known_error": "It missed 20 measured barriers in covalent semiconductors by 0.14 eV on average (at worst 0.76 too low).", "barrier_eV": 3.88}, {"method": "RPA+ on r²SCAN's orbitals", "program": "dft", "how": "r²SCAN's value, plus the change from r²SCAN to exact exchange with random-phase correlation and a local short-range correction, evaluated once on r²SCAN's orbitals. That is for the whole cell of 128 sites at 500 eV, without the cores' correlation, at the one k-point (½, ½, 0).", "known_error": "It missed 19 measured barriers in covalent semiconductors by 0.11 eV on average (at worst 0.78 too low). Another k-point moved its change by up to 0.24 eV in a test with a small gap, and by 0.03 or less in four others.", "doubts": ["Some of these results are doubtful; see the notes after them."], "barrier_eV": 3.86, "each_run_with_its_scf": ["17.0 minutes on 32 vCPUs, with 24 GiB", "15.6 minutes on 32 vCPUs, with 24 GiB"], "notes_on_the_results": {"doubts": ["r²SCAN's own value at that k-point differs by 0.65 eV from that with the cell's usual sampling, so the defect's levels disperse or its state differs."]}}, {"method": "RPA+ on HSE06's orbitals", "program": "dft", "how": "HSE06's value, plus the change from HSE06 to exact exchange with random-phase correlation and a local short-range correction, evaluated once on HSE06's orbitals. That is for the whole cell of 128 sites at 500 eV, without the cores' correlation, at the one k-point (½, ½, 0).", "known_error": "It missed 20 measured barriers in covalent semiconductors by 0.11 eV on average (at worst 0.77 too low). Other k-points moved its change by up to 0.05 eV in five hops in Si and Ge.", "doubts": ["Some of these results are doubtful; see the notes after them."], "barrier_eV": 3.85, "each_run_with_its_scf": ["19.6 minutes on 32 vCPUs, with 30 GiB", "20.7 minutes on 32 vCPUs, with 30 GiB"], "notes_on_the_results": {"doubts": ["HSE06's own value at that k-point differs by 0.64 eV from that with the cell's usual sampling, so the defect's levels disperse or its state differs."]}}, {"method": "CCSD(T) embedded in RPA+", "program": "dft", "how": "The value in RPA+ on HSE06's orbitals, plus the change when coupled cluster with singles, doubles and perturbative triples replaces it for a region around the defect, in the same cell and at the same k-point. It keeps about 8 to 11 virtual natural orbitals for each occupied one, with an MP2 correction for more. The rest of the crystal stays in RPA+.", "known_error": "It missed 20 measured barriers in covalent semiconductors by 0.11 eV on average (at worst 0.73 too low). A larger region or more virtual orbitals moved it by up to 0.03 eV in five simple closed-shell hops.", "why_null": "It wasn't run, since a region of whole shells, with all the nearest neighbours of the atoms that change, would have over about 48 occupied orbitals, the limit that was set for these machines' memory.", "barrier_eV": null}], "structures": {"about": "r²SCAN's places in the smaller cell, in Å, of the atoms near the change, at the minimum and then at the saddle, where like atoms are paired by nearness. The saddle needn't lie beside the minimum, so the arrows needn't show a single hop, and an atom's periodic image may be nearer to the guest than the place that is shown.", "unit_cell_ang": [[3.56, 0.0, 0.0], [0.0, 3.56, 0.0], [0.0, 0.0, 3.56]], "supercell_ang": [[0.0, 7.12, 7.12], [7.12, 0.0, 7.12], [7.12, 7.12, 0.0]], "atoms": ["Pd 0.00 0.00 0.00 → 0.92 0.38 0.48", "C -1.30 1.30 -0.73 → -0.15 -0.25 -0.75", "C -1.71 0.51 1.45 → -0.92 0.46 0.34", "C -1.70 1.46 0.50 → -1.58 1.53 -0.34", "C -1.31 -0.73 1.31 → -1.54 -0.32 1.44", "C -0.69 -1.28 -1.28 → -0.72 -1.34 -1.31", "C -2.49 2.55 0.84 → -2.39 2.39 0.60", "C -2.48 0.84 2.55 → -2.38 0.60 2.37", "C -0.56 2.40 -1.30 → -0.60 2.40 -1.18", "C -2.37 0.51 -1.33 → -2.44 0.61 -1.23", "C 1.27 0.72 -1.27 → 0.96 0.50 -1.43", "C 1.27 -1.27 0.72 → 1.37 -1.39 0.77", "C 0.36 1.58 1.58 → 0.46 1.74 1.70", "C 2.09 -0.30 1.53 → 2.25 -0.39 1.64", "C 2.09 1.53 -0.29 → 2.24 1.68 -0.16", "C -1.51 -0.36 -2.18 → -1.56 -0.31 -2.14", "C -3.40 1.64 1.64 → -3.27 1.49 1.49", "C 1.18 0.60 2.40 → 1.25 0.65 2.53", "C -2.37 -1.34 0.51 → -2.41 -1.21 0.59", "C 2.96 0.60 0.61 → 3.09 0.64 0.65", "C 0.35 1.53 -2.15 → 0.25 1.53 -2.14", "C 1.19 2.40 0.61 → 1.28 2.55 0.70", "C -1.49 3.37 1.59 → -1.47 3.27 1.50", "C -1.49 1.60 3.37 → -1.48 1.49 3.27", "C 0.30 -2.07 -2.07 → 0.28 -2.12 -2.10", "C -0.56 -1.30 2.41 → -0.58 -1.16 2.36", "C -1.51 -2.18 -0.37 → -1.52 -2.12 -0.30", "C -3.26 1.48 -2.10 → -3.28 1.50 -2.08", "C -1.48 3.29 -2.10 → -1.48 3.29 -2.06", "C -3.25 3.29 -0.26 → -3.26 3.27 -0.28", "C -0.57 2.45 2.45 → -0.59 2.42 2.42", "C -3.23 -0.31 -0.30 → -3.29 -0.29 -0.30", "C -0.58 0.59 -3.00 → -0.64 0.61 -3.01", "C -3.25 -0.26 3.29 → -3.27 -0.28 3.28", "C 0.28 3.26 -0.29 → 0.32 3.29 -0.26", "C 2.08 -0.26 -2.06 → 2.03 -0.31 -2.10", "C -4.14 0.63 0.63 → -4.16 0.60 0.60", "C 0.35 -2.15 1.54 → 0.32 -2.11 1.53", "C -2.37 2.38 -2.98 → -2.37 2.40 -2.95", "C 1.20 -1.16 -2.95 → 1.17 -1.20 -2.98", "C 0.27 -0.29 3.26 → 0.30 -0.27 3.29", "C -4.12 2.37 -1.16 → -4.16 2.39 -1.17", "C 2.08 -2.06 -0.26 → 2.11 -2.11 -0.27", "C -2.36 4.16 -1.17 → -2.37 4.18 -1.17", "C -0.60 4.17 0.62 → -0.59 4.17 0.61", "C -0.60 0.61 4.18 → -0.59 0.61 4.17", "C 2.96 -1.17 -1.16 → 2.95 -1.16 -1.16", "C -3.26 -2.10 1.48 → -3.26 -2.06 1.49", "C 1.20 -2.95 -1.16 → 1.19 -2.96 -1.17", "C -0.58 -3.00 0.59 → -0.58 -2.96 0.60", "C -4.12 -1.16 2.37 → -4.15 -1.17 2.39", "C 3.85 -0.28 -0.28 → 3.87 -0.27 -0.28", "C -1.48 1.49 -3.86 → -1.49 1.50 -3.86", "C 0.31 -0.29 -3.86 → 0.28 -0.29 -3.86", "C -1.48 -2.10 3.29 → -1.47 -2.05 3.27", "C -2.36 -1.17 4.17 → -2.37 -1.16 4.16"]}, "run_times": ["r²SCAN single point, in the DFT code, 2 runs (129 atoms): 6 to 7 s each on 16 vCPUs (AMD EPYC).", "HSE06 single point, in the DFT code, 2 runs (129 atoms): 32 to 33 s each on 16 vCPUs (AMD EPYC).", "RPA+ single point on r²SCAN's orbitals, in the DFT code, 2 runs (129 atoms): 936 to 1,021 s each on 32 vCPUs (AMD EPYC).", "RPA+ single point on HSE06's orbitals, in the DFT code, 2 runs (129 atoms): 1,176 to 1,245 s each on 32 vCPUs (AMD EPYC)."]}